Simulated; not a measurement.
{"material": "C2/c Y₂GeO₅(20-1) on Imma Ca₃GeO(100)", "family": "junctions of semiconductors and insulators", "design": {"substrate": "Ca3GeO", "film": "Y2GeO5", "fit": 1}, "method": "One abrupt interface between two stoichiometric slabs in vacuum, at 0 K, with the film strained to the substrate. Indices are on the axes of each space group's standard setting. Each crystal was relaxed beforehand in r²SCAN+rVV10 in VASP. The learned potential PET-MAD ranked its faces and endings, and with D3 chose the arrangement, and but for magnetic metals and some other magnets set the film's thinning and inner displacements and each slab's far face, which DFT holds as they are. r²SCAN+rVV10 in our DFT code (PAW, 480 eV, dipole correction) relaxed up to 6 Å on each side of the interface, and the same atoms of each slab alone, for up to three pairs of endings. The values are those of the pair with the highest work of separation less the cost of its two cuts, which is the potential's less what the bare slabs gain in DFT. Band edges are those of the unstrained bulk crystals in HSE06, plus any spin–orbit shift from r²SCAN in VASP, lined up by the atoms' potentials in each slab's middle, and followed to the interface along any field there.", "check_against_measurements": {"summary": "The valence offsets were compared with published measurements on 103 pairs, whatever face was measured, and the conduction offsets on 40, many of them derived from measured gaps. They were 0.91 and 0.93 eV off (root mean square). Half of the valence offsets were within 0.38 eV, but 19 missed by over 1 eV, and the worst by 3.9 eV. Sorted afterwards, those with a face that is said to be made neutral by a partly filled plane, or with a warning of a field, did no better than predicting no change, and those with a gap of over 6 eV were about 1.2 eV off. The work and the dipole are unchecked. About a fifth of the library was added after this comparison: most of its magnets, ordered alloys and semimetals, every crystal of over 24 atoms, and those with Pr, Nd or a noble gas.", "properties": {"valence offset": {"bar": "missed, with a mean error in a change of 0.92 eV, against a bar of 0.35 and 1.76 for predicting no change", "least_change_taken_as_resolved": "0.95 eV"}, "conduction offset": {"bar": "missed, with a mean error in a change of 0.70 eV, against a bar of 0.35 and 1.42 for predicting no change", "least_change_taken_as_resolved": "0.95 eV"}}}, "known_limit": "Our DFT code often warns that a k-mesh, which is shifted off Γ, lacks the crystal's symmetry. For 107 bulk crystals with that warning, the HSE06 gaps were within 0.1 eV of VASP's. Its effect on the slabs is untested.", "warnings": ["Only those faces of Y₂GeO₅ that have small cells were tried, so it may have one of lower energy.", "Nothing tests how far the two crystals would react in time, or whether this interface could be grown. Other faces, endings or oxygen contents can give very different values."], "caution": "Some of these results are doubtful; see the notes after them.", "substrate": {"formula": "Ca3GeO", "space_group": "Imma", "lattice_lengths_A": [6.639, 9.387, 6.67], "face": "(100)", "cells_in_the_ending": 1, "outer_planes_before_relaxing": "Ca₂, Ca₂Ge₂O₂ at 1.7 Å (the cut goes through a plane of Ca₄, and leaves it partly filled, with Ca₂)", "on_the_relaxed_bare_face": "each element's outermost atom lies at a depth of 0.0 Å for Ca, 1.2 Å for O and 1.4 Å for Ge", "hse06_gap_eV": 0.61, "r2scan_rvv10_gap_without_spin_orbit_coupling_eV": 0.4, "spin_orbit_coupling_included": true, "bare_ionisation_energy_eV": 1.93, "bare_electron_affinity_eV": 1.32}, "film": {"formula": "Y2GeO5", "space_group": "C2/c", "lattice_lengths_A": [14.874, 6.804, 10.409], "face": "(20-1)", "cells_in_the_ending": 1, "outer_planes_before_relaxing": "O, YO at 1.2 Å, YGeO at 1.5 Å, O₂ at 1.8 Å", "on_the_relaxed_bare_face": "each element's outermost atom lies at a depth of 0.0 Å for O, 1.0 Å for Y and 1.1 Å for Ge", "note": "The lattice lengths are the unstrained crystal's, and the bare levels the strained film's.", "hse06_gap_eV": 5.86, "r2scan_rvv10_gap_without_spin_orbit_coupling_eV": 4.73, "spin_orbit_coupling_included": true, "bare_ionisation_energy_eV": 7.52, "bare_electron_affinity_eV": 1.66}, "fit": "2 cells of Y₂GeO₅(20-1) on 2 of Ca₃GeO(100), with [010] along [001], in 125.2 Å² and 300 atoms; the film is strained by +3.8% and −2.0% in the plane and −0.4% along its normal", "values": {"valence_offset_eV": -4.69, "conduction_offset_eV": 0.56, "work_of_separation_J_per_m2": 1.39, "shortest_distance_across_A": 2.22, "interface_dipole_eV": 0.9, "alignment": "straddling (type I), with the lower conduction edge in Ca₃GeO and the higher valence edge in Ca₃GeO"}, "standard_errors": {}, "definitions": {"valence_offset_eV": "The film's valence edge less the substrate's.", "conduction_offset_eV": "The film's conduction edge less the substrate's.", "work_of_separation_J_per_m2": "The energy to part the interface into two relaxed slabs, with the film still strained.", "shortest_distance_across_A": "The shortest distance between an atom of the substrate and one of the film.", "interface_dipole_eV": "How far joining raises the film's levels against the substrate's, from where a common vacuum level puts them."}, "search": ["the learned potential PET-MAD, with D3's dispersion, relaxed 32 placings, and has a work of separation of 1.52 J/m² for this one", "Ca₃GeO ends, before relaxing and in one cell of its face, in Ca₂, Ca₂Ge₂O₂ at 1.7 Å (the cut goes through a plane of Ca₄, and leaves it partly filled, with Ca₂)", "Y₂GeO₅ ends, before relaxing and in one cell of its face, in O, YO at 1.2 Å, YGeO at 1.5 Å, O₂ at 1.8 Å"], "other_endings": [], "bonding": "shortest distance across 2.22 Å (Y–O, the film's atom first); contacts within 1.17 times their covalent radii and 0.7 Å of both atoms' shortest: Y–O 0.8 per nm² at 2.22 Å, O–Ca 10.4 per nm² at 2.27–2.64 Å, Ge–Ca 0.8 per nm² at 2.94 Å, Y–Ge 1.6 per nm² at 3.34–3.43 Å, Y–Ca 0.8 per nm² at 3.75 Å", "structure": {"cell_A": [[6.67, 0.0, 0.0], [0.0, 18.773, 0.0], [0.0, 0.0, 56.0]], "symbols": "Ca Ca Ca Ca Ge Ge O O Ca Ca Ca Ca Ca Ca Ge Ge O O Ca Ca Ca Ca Ca Ca Ge Ge O O Ca Ca Ca Ca Ca Ca Ge Ge O O Ca Ca Ca Ca Ca Ca Ge Ge O O Ca Ca Ca Ca Ca Ca Ge Ge O O Ca Ca Ca Ca Ca Ca Ge Ge O O Ca Ca Ca Ca Ca Ca Ge Ge O O Ca Ca Ca Ca Ca Ca Ge Ge O O Ca Ca Ca Ca Ca Ca Ge Ge O O Ca Ca Ca Ca Ca Ca Ge Ge O O Ca Ca Ca Ca Ca Ca Ge Ge O O Ca Ca Ca Ca Ca Ca Ge Ge O O Ca Ca Ca Ca Ca Ca Ge Ge O O Ca Ca O O Y O Y Ge O O O O Ge Y O Y O O O O Y O Y Ge O O O O Ge Y O Y O O O O Y O Y Ge O O O O Ge Y O Y O O O O Y O Y Ge O O O O Ge Y O Y O O O O Y O Y Ge O O O O Ge Y O Y O O O O Y O Y Ge O O O O Ge Y O Y O O O O Y O Y Ge O O O O Ge Y O Y O O O O Y O Y Ge O O O O Ge Y O Y O O O O Y O Y Ge O O O O Ge Y O Y O O O O Y O Y Ge O O O O Ge Y O Y O O", "substrate_atoms": 140, "positions_from_the_learned_potential_A": [[4.5, 0.03, 7.45], [4.49, 4.67, 7.45], [6.65, 7.04, 8.69], [0.25, 2.35, 8.56], [3.42, 2.35, 8.87], [3.47, 7.04, 8.83], [6.47, 4.67, 8.66], [6.47, 9.41, 8.66], [1.81, 4.8, 10.14], [1.81, 9.28, 10.14], [5.17, 4.53, 10.53], [5.17, 0.16, 10.53], [3.07, 2.35, 12.03], [3.55, 7.04, 11.99], [0.05, 7.04, 11.99], [0.04, 2.35, 12.05], [3.35, 9.39, 12.02], [3.35, 4.69, 12.02], [5.0, 0.21, 13.66], [5.0, 4.49, 13.66], [1.67, 9.18, 13.66], [1.67, 4.9, 13.66], [6.38, 7.04, 15.32], [0.29, 2.35, 15.32], [3.34, 2.35, 15.32], [3.33, 7.04, 15.32], [0.0, 4.69, 15.32], [0.0, 9.39, 15.32], [1.67, 4.9, 16.98], [1.67, 9.18, 16.98], [5.0, 4.49, 16.98], [5.0, 0.21, 16.98], [3.05, 2.35, 18.64], [3.62, 7.04, 18.64], [0.01, 7.04, 18.64], [6.66, 2.35, 18.64], [3.34, 9.39, 18.64], [3.34, 4.69, 18.64], [5.0, 0.21, 20.3], [5.0, 4.49, 20.3], [1.67, 9.18, 20.3], [1.67, 4.9, 20.3], [6.38, 7.04, 21.96], [0.29, 2.35, 21.96], [3.34, 2.35, 21.96], [3.33, 7.04, 21.96], [0.0, 4.69, 21.96], [0.0, 9.39, 21.96], [1.67, 4.9, 23.62], [1.67, 9.18, 23.62], [5.0, 4.49, 23.62], [5.0, 0.21, 23.62], [3.15, 2.35, 25.17], [3.52, 7.03, 25.4], [0.02, 7.04, 25.24], [6.66, 2.33, 25.17], [3.36, 9.38, 25.23], [3.32, 4.69, 25.22], [5.02, 0.2, 27.01], [4.93, 4.55, 27.09], [1.92, 9.31, 27.22], [1.54, 4.53, 26.95], [0.03, 7.05, 28.51], [6.33, 2.71, 29.54], [3.24, 2.27, 28.11], [3.43, 7.06, 28.68], [0.0, 4.77, 28.58], [6.13, 18.65, 29.75], [2.79, 4.42, 30.16], [3.72, 0.12, 30.12], [4.5, 9.42, 7.45], [4.49, 14.06, 7.45], [6.65, 16.43, 8.69], [0.25, 11.73, 8.56], [3.42, 11.73, 8.87], [3.47, 16.43, 8.83], [6.47, 14.05, 8.66], [6.47, 0.03, 8.66], [1.81, 14.18, 10.14], [1.81, 18.67, 10.14], [5.17, 13.92, 10.53], [5.17, 9.55, 10.53], [3.07, 11.73, 12.03], [3.55, 16.43, 11.99], [0.05, 16.43, 11.99], [0.04, 11.73, 12.05], [3.35, 0.0, 12.02], [3.35, 14.08, 12.02], [5.0, 9.59, 13.66], [5.0, 13.87, 13.66], [1.67, 18.57, 13.66], [1.67, 14.29, 13.66], [6.38, 16.43, 15.32], [0.29, 11.73, 15.32], [3.34, 11.73, 15.32], [3.33, 16.43, 15.32], [0.0, 14.08, 15.32], [0.0, 18.77, 15.32], [1.67, 14.29, 16.98], [1.67, 18.57, 16.98], [5.0, 13.87, 16.98], [5.0, 9.59, 16.98], [3.05, 11.73, 18.64], [3.62, 16.43, 18.64], [0.01, 16.43, 18.64], [6.66, 11.73, 18.64], [3.34, 18.77, 18.64], [3.34, 14.08, 18.64], [5.0, 9.59, 20.3], [5.0, 13.87, 20.3], [1.67, 18.57, 20.3], [1.67, 14.29, 20.3], [6.38, 16.43, 21.96], [0.29, 11.73, 21.96], [3.34, 11.73, 21.96], [3.33, 16.43, 21.96], [0.0, 14.08, 21.96], [0.0, 18.77, 21.96], [1.67, 14.29, 23.62], [1.67, 18.57, 23.62], [5.0, 13.87, 23.62], [5.0, 9.59, 23.62], [3.05, 11.74, 25.24], [3.57, 16.42, 25.36], [0.01, 16.46, 25.25], [0.04, 11.75, 25.08], [3.35, 18.74, 25.27], [3.36, 14.1, 25.2], [5.22, 9.62, 26.75], [5.23, 13.9, 26.69], [1.74, 18.75, 26.98], [1.83, 14.22, 27.15], [6.56, 16.39, 29.03], [0.44, 11.76, 28.8], [3.41, 11.75, 28.21], [3.32, 16.33, 28.6], [6.62, 14.03, 28.45], [6.64, 9.46, 28.5], [4.79, 13.84, 29.71], [4.9, 9.71, 29.95], [0.45, 12.98, 48.55], [1.02, 17.06, 47.85], [5.63, 17.7, 47.49], [5.59, 15.39, 47.54], [1.01, 14.8, 47.34], [0.04, 11.76, 47.41], [3.12, 13.93, 46.99], [1.14, 10.33, 47.5], [3.86, 16.85, 46.42], [0.69, 12.57, 45.93], [4.28, 15.11, 46.42], [2.9, 11.7, 46.38], [5.13, 11.14, 46.94], [2.07, 18.15, 46.31], [3.23, 9.41, 45.91], [1.52, 15.94, 45.4], [4.93, 14.57, 44.89], [3.46, 11.8, 44.33], [5.75, 12.51, 44.15], [5.43, 9.61, 44.07], [3.21, 9.49, 43.69], [1.33, 15.56, 43.73], [4.58, 17.84, 43.47], [0.68, 13.97, 43.35], [0.69, 11.23, 43.12], [0.23, 16.73, 43.05], [0.08, 9.6, 42.89], [4.92, 15.65, 42.87], [2.72, 15.54, 42.64], [2.43, 12.71, 42.54], [4.69, 13.36, 42.35], [3.01, 10.56, 41.76], [3.01, 18.5, 41.27], [4.7, 15.7, 40.68], [2.43, 16.36, 40.48], [2.72, 13.53, 40.38], [4.92, 13.41, 40.16], [3.42, 10.08, 40.14], [0.23, 12.34, 39.98], [0.69, 17.83, 39.9], [0.75, 15.1, 39.5], [4.55, 11.21, 39.44], [1.36, 13.47, 39.27], [6.52, 10.14, 39.26], [2.06, 10.02, 39.02], [5.68, 16.58, 38.92], [3.42, 17.23, 38.73], [5.1, 14.43, 38.14], [1.76, 12.98, 37.65], [0.07, 10.18, 37.06], [2.34, 10.83, 36.86], [5.39, 17.4, 36.77], [3.18, 17.28, 36.54], [4.69, 13.95, 36.52], [1.2, 16.21, 36.36], [4.13, 12.29, 36.3], [3.93, 9.59, 35.79], [3.5, 15.04, 35.84], [0.09, 17.37, 35.65], [1.55, 14.0, 35.62], [6.03, 14.09, 35.37], [5.68, 10.97, 35.38], [1.35, 11.7, 35.02], [2.99, 18.4, 34.58], [6.43, 16.97, 33.97], [1.31, 13.99, 33.19], [5.79, 14.91, 33.21], [5.77, 12.0, 33.4], [1.32, 11.67, 32.88], [3.45, 17.83, 33.03], [3.34, 10.95, 32.13], [3.91, 16.15, 32.97], [4.18, 13.74, 31.9], [1.04, 9.48, 32.17], [4.68, 12.03, 32.04], [6.66, 18.15, 31.86], [2.17, 17.69, 31.81], [2.25, 15.35, 31.67], [0.07, 15.85, 31.33], [5.88, 11.77, 30.76], [3.78, 3.6, 48.55], [4.36, 7.67, 47.85], [2.3, 8.32, 47.49], [2.26, 6.0, 47.54], [4.34, 5.41, 47.34], [3.38, 2.37, 47.41], [6.46, 4.55, 46.99], [4.47, 0.94, 47.5], [0.53, 7.46, 46.42], [4.02, 3.19, 45.93], [0.95, 5.73, 46.42], [6.23, 2.31, 46.38], [1.79, 1.76, 46.94], [5.41, 8.76, 46.31], [6.57, 0.02, 45.91], [4.85, 6.55, 45.4], [1.59, 5.18, 44.89], [0.12, 2.42, 44.33], [2.41, 3.13, 44.15], [2.09, 0.22, 44.07], [6.55, 0.1, 43.69], [4.67, 6.17, 43.73], [1.24, 8.46, 43.47], [4.02, 4.58, 43.35], [4.02, 1.85, 43.12], [3.56, 7.34, 43.05], [3.41, 0.22, 42.89], [1.59, 6.27, 42.87], [6.05, 6.16, 42.64], [5.76, 3.32, 42.54], [1.36, 3.98, 42.35], [6.35, 1.17, 41.76], [6.35, 9.11, 41.27], [1.36, 6.32, 40.68], [5.77, 6.97, 40.48], [6.06, 4.14, 40.38], [1.59, 4.02, 40.16], [0.08, 0.69, 40.14], [3.57, 2.95, 39.98], [4.02, 8.44, 39.9], [4.09, 5.72, 39.5], [1.21, 1.82, 39.44], [4.7, 4.08, 39.27], [3.19, 0.75, 39.26], [5.39, 0.63, 39.02], [2.35, 7.19, 38.92], [0.08, 7.85, 38.73], [1.76, 5.04, 38.14], [5.09, 3.59, 37.65], [3.41, 0.8, 37.06], [5.68, 1.45, 36.86], [2.05, 8.02, 36.77], [6.52, 7.89, 36.54], [1.36, 4.56, 36.52], [4.54, 6.82, 36.36], [0.71, 2.96, 36.23], [0.67, 0.23, 35.89], [0.32, 5.74, 35.75], [3.37, 7.91, 35.63], [4.96, 4.62, 35.65], [2.74, 4.53, 35.42], [2.42, 1.72, 35.35], [4.65, 2.37, 35.16], [6.23, 8.84, 34.46], [2.77, 7.42, 34.08], [5.77, 4.51, 33.57], [1.68, 5.05, 33.44], [2.64, 2.81, 33.31], [5.01, 2.45, 33.0], [6.5, 8.39, 32.8], [0.31, 1.43, 32.75], [0.6, 6.82, 32.36], [0.96, 3.94, 31.51], [4.57, 0.19, 32.3], [1.7, 2.21, 31.85], [2.81, 7.87, 31.94], [5.03, 8.26, 31.83], [5.47, 5.43, 31.64], [3.28, 5.74, 32.03], [4.8, 3.47, 31.04]], "relaxed_positions_A": [[4.5, 0.03, 7.45], [4.49, 4.67, 7.45], [6.65, 7.04, 8.69], [0.25, 2.35, 8.56], [3.42, 2.35, 8.87], [3.47, 7.04, 8.83], [6.47, 4.67, 8.66], [6.47, 9.41, 8.66], [1.81, 4.8, 10.14], [1.81, 9.28, 10.14], [5.17, 4.53, 10.53], [5.17, 0.16, 10.53], [3.07, 2.35, 12.03], [3.55, 7.04, 11.99], [0.05, 7.04, 11.99], [0.04, 2.35, 12.05], [3.35, 9.39, 12.02], [3.35, 4.69, 12.02], [5.0, 0.21, 13.66], [5.0, 4.49, 13.66], [1.67, 9.18, 13.66], [1.67, 4.9, 13.66], [6.38, 7.04, 15.32], [0.29, 2.35, 15.32], [3.34, 2.35, 15.32], [3.33, 7.04, 15.32], [0.0, 4.69, 15.32], [0.0, 9.39, 15.32], [1.67, 4.9, 16.98], [1.67, 9.18, 16.98], [5.0, 4.49, 16.98], [5.0, 0.21, 16.98], [3.05, 2.35, 18.64], [3.62, 7.04, 18.64], [0.01, 7.04, 18.64], [6.66, 2.35, 18.64], [3.34, 9.39, 18.64], [3.34, 4.69, 18.64], [5.0, 0.21, 20.3], [5.0, 4.49, 20.3], [1.67, 9.18, 20.3], [1.67, 4.9, 20.3], [6.38, 7.04, 21.96], [0.29, 2.35, 21.96], [3.34, 2.35, 21.96], [3.33, 7.04, 21.96], [0.0, 4.69, 21.96], [0.0, 9.39, 21.96], [1.67, 4.9, 23.62], [1.67, 9.18, 23.62], [5.0, 4.49, 23.62], [5.0, 0.21, 23.62], [3.16, 2.34, 25.16], [3.5, 7.03, 25.38], [0.01, 7.03, 25.25], [6.66, 2.31, 25.17], [3.34, 9.38, 25.24], [3.32, 4.7, 25.24], [5.03, 0.19, 27.03], [4.94, 4.58, 27.07], [1.84, 9.33, 27.18], [1.55, 4.54, 26.94], [0.02, 7.05, 28.51], [6.35, 2.76, 29.54], [3.23, 2.29, 28.13], [3.42, 7.12, 28.67], [-0.01, 4.77, 28.56], [6.08, 18.6, 29.73], [2.83, 4.47, 30.15], [3.67, 0.11, 30.13], [4.5, 9.42, 7.45], [4.49, 14.06, 7.45], [6.65, 16.43, 8.69], [0.25, 11.73, 8.56], [3.42, 11.73, 8.87], [3.47, 16.43, 8.83], [6.47, 14.05, 8.66], [6.47, 0.03, 8.66], [1.81, 14.18, 10.14], [1.81, 18.67, 10.14], [5.17, 13.92, 10.53], [5.17, 9.55, 10.53], [3.07, 11.73, 12.03], [3.55, 16.43, 11.99], [0.05, 16.43, 11.99], [0.04, 11.73, 12.05], [3.35, 0.0, 12.02], [3.35, 14.08, 12.02], [5.0, 9.59, 13.66], [5.0, 13.87, 13.66], [1.67, 18.57, 13.66], [1.67, 14.29, 13.66], [6.38, 16.43, 15.32], [0.29, 11.73, 15.32], [3.34, 11.73, 15.32], [3.33, 16.43, 15.32], [0.0, 14.08, 15.32], [0.0, 18.77, 15.32], [1.67, 14.29, 16.98], [1.67, 18.57, 16.98], [5.0, 13.87, 16.98], [5.0, 9.59, 16.98], [3.05, 11.73, 18.64], [3.62, 16.43, 18.64], [0.01, 16.43, 18.64], [6.66, 11.73, 18.64], [3.34, 18.77, 18.64], [3.34, 14.08, 18.64], [5.0, 9.59, 20.3], [5.0, 13.87, 20.3], [1.67, 18.57, 20.3], [1.67, 14.29, 20.3], [6.38, 16.43, 21.96], [0.29, 11.73, 21.96], [3.34, 11.73, 21.96], [3.33, 16.43, 21.96], [0.0, 14.08, 21.96], [0.0, 18.77, 21.96], [1.67, 14.29, 23.62], [1.67, 18.57, 23.62], [5.0, 13.87, 23.62], [5.0, 9.59, 23.62], [3.06, 11.74, 25.24], [3.55, 16.43, 25.34], [0.02, 16.49, 25.3], [0.01, 11.75, 25.13], [3.35, 18.75, 25.29], [3.34, 14.1, 25.21], [5.16, 9.58, 26.78], [5.17, 13.94, 26.73], [1.73, 18.74, 26.98], [1.76, 14.21, 27.13], [6.53, 16.36, 29.01], [0.38, 11.76, 28.75], [3.37, 11.74, 28.24], [3.3, 16.29, 28.61], [6.57, 14.03, 28.46], [6.59, 9.44, 28.49], [4.77, 13.81, 29.76], [4.9, 9.7, 29.98], [0.49, 12.98, 48.55], [1.06, 17.06, 47.85], [5.67, 17.7, 47.49], [5.63, 15.38, 47.54], [1.05, 14.8, 47.34], [0.08, 11.75, 47.41], [3.16, 13.93, 46.99], [1.18, 10.32, 47.5], [3.9, 16.84, 46.42], [0.73, 12.57, 45.93], [4.32, 15.11, 46.42], [2.94, 11.7, 46.38], [5.17, 11.14, 46.94], [2.11, 18.14, 46.31], [3.28, 9.41, 45.91], [1.56, 15.93, 45.4], [4.97, 14.56, 44.89], [3.5, 11.8, 44.33], [5.79, 12.51, 44.15], [5.47, 9.6, 44.07], [3.26, 9.48, 43.69], [1.37, 15.56, 43.73], [4.62, 17.84, 43.47], [0.72, 13.97, 43.35], [0.73, 11.23, 43.12], [0.27, 16.73, 43.06], [0.12, 9.6, 42.89], [4.96, 15.65, 42.87], [2.76, 15.54, 42.64], [2.47, 12.7, 42.54], [4.73, 13.36, 42.35], [3.05, 10.56, 41.76], [3.05, 18.5, 41.27], [4.74, 15.7, 40.68], [2.47, 16.35, 40.48], [2.76, 13.52, 40.38], [4.96, 13.41, 40.16], [3.46, 10.07, 40.14], [0.27, 12.33, 39.98], [0.73, 17.83, 39.9], [0.79, 15.1, 39.5], [4.59, 11.21, 39.44], [1.4, 13.47, 39.27], [6.56, 10.13, 39.26], [2.1, 10.02, 39.03], [5.72, 16.57, 38.92], [3.46, 17.23, 38.73], [5.14, 14.43, 38.14], [1.8, 12.97, 37.65], [0.12, 10.18, 37.06], [2.38, 10.83, 36.86], [5.43, 17.4, 36.77], [3.22, 17.27, 36.54], [4.73, 13.94, 36.52], [1.24, 16.2, 36.36], [4.18, 12.28, 36.32], [3.99, 9.59, 35.84], [3.54, 15.04, 35.88], [0.13, 17.35, 35.64], [1.6, 13.99, 35.56], [6.08, 14.07, 35.38], [5.73, 10.97, 35.36], [1.42, 11.69, 35.02], [3.03, 18.4, 34.59], [6.46, 16.96, 33.97], [1.35, 13.99, 33.2], [5.82, 14.9, 33.2], [5.87, 11.96, 33.4], [1.41, 11.67, 32.85], [3.47, 17.82, 33.04], [3.45, 10.84, 32.24], [3.93, 16.14, 32.98], [4.21, 13.68, 31.98], [1.07, 9.49, 32.21], [4.74, 11.98, 32.07], [6.66, 18.14, 31.82], [2.18, 17.68, 31.84], [2.26, 15.35, 31.64], [0.08, 15.84, 31.34], [5.89, 11.75, 30.74], [3.82, 3.59, 48.55], [4.4, 7.67, 47.85], [2.34, 8.31, 47.49], [2.3, 6.0, 47.54], [4.38, 5.41, 47.34], [3.42, 2.37, 47.41], [6.5, 4.54, 46.99], [4.51, 0.94, 47.5], [0.57, 7.46, 46.42], [4.07, 3.18, 45.93], [0.99, 5.72, 46.42], [6.28, 2.31, 46.38], [1.83, 1.75, 46.94], [5.45, 8.76, 46.31], [6.61, 0.02, 45.91], [4.89, 6.55, 45.4], [1.63, 5.18, 44.89], [0.16, 2.41, 44.33], [2.45, 3.12, 44.15], [2.13, 0.21, 44.07], [6.59, 0.1, 43.69], [4.71, 6.17, 43.73], [1.28, 8.45, 43.47], [4.06, 4.58, 43.35], [4.06, 1.84, 43.12], [3.6, 7.34, 43.06], [3.45, 0.21, 42.89], [1.63, 6.26, 42.87], [6.09, 6.15, 42.64], [5.8, 3.32, 42.54], [1.4, 3.97, 42.35], [6.39, 1.17, 41.76], [6.39, 9.11, 41.27], [1.4, 6.31, 40.68], [5.81, 6.96, 40.48], [6.1, 4.14, 40.38], [1.63, 4.02, 40.16], [0.12, 0.68, 40.14], [3.61, 2.95, 39.98], [4.06, 8.44, 39.9], [4.13, 5.71, 39.5], [1.25, 1.82, 39.44], [4.74, 4.08, 39.27], [3.23, 0.75, 39.26], [5.43, 0.63, 39.03], [2.39, 7.19, 38.92], [0.12, 7.84, 38.73], [1.8, 5.04, 38.14], [5.13, 3.59, 37.65], [3.45, 0.79, 37.06], [5.72, 1.44, 36.86], [2.09, 8.01, 36.77], [6.56, 7.89, 36.54], [1.4, 4.55, 36.52], [4.58, 6.82, 36.36], [0.77, 2.94, 36.28], [0.7, 0.23, 35.9], [0.34, 5.74, 35.79], [3.42, 7.92, 35.63], [4.99, 4.62, 35.63], [2.77, 4.52, 35.42], [2.46, 1.71, 35.34], [4.69, 2.36, 35.16], [6.26, 8.83, 34.49], [2.83, 7.43, 34.09], [5.82, 4.49, 33.58], [1.72, 5.04, 33.42], [2.66, 2.8, 33.32], [5.02, 2.44, 32.98], [6.53, 8.39, 32.83], [0.31, 1.43, 32.68], [0.63, 6.82, 32.43], [1.03, 3.92, 31.49], [4.58, 0.18, 32.31], [1.75, 2.19, 31.84], [2.83, 7.9, 31.95], [5.07, 8.22, 31.86], [5.49, 5.46, 31.68], [3.31, 5.75, 32.05], [4.84, 3.51, 31.05]], "largest_force_eV_per_A": 0.054}, "notes_on_the_results": {"warnings": ["Ca₃GeO's bare levels, and so the dipole, are those of its partly filled plane, and may be far from a real surface's. So may the line-up, where the crystals hardly bond.", "The joined cell has next to no gap in r²SCAN, so the offsets depend on how the states there are filled.", "The joined cell has rearranged, moving an atom of Ca in Ca₃GeO by 2.2 Å and an atom of O in Y₂GeO₅ by 3.5 Å, and another search could end elsewhere.", "The crystals have begun to react or mix, and the values include that. These atoms have lost at least half of their shortest bonds to their own crystal, and are bonded to the other: 1 Ca of Ca₃GeO (from O to O) and 1 O of Y₂GeO₅ (from Ge to Ca)."]}, "run_times": ["structure search with the learned potential PET-MAD and D3 (300 atoms): 1,345 s on 16 vCPUs (AMD EPYC).", "r²SCAN+rVV10 potentials and edges of a bulk crystal in our DFT code, 2 runs (10 to 32 atoms): 11 to 24 s each on 16 vCPUs (AMD EPYC, Intel Xeon).", "HSE06 band edges of a bulk crystal in our DFT code (10 atoms): 8 s on 16 vCPUs (AMD EPYC).", "HSE06 band edges of a bulk crystal in our DFT code (32 atoms): 8 s on 60 vCPUs (AMD EPYC).", "r²SCAN+rVV10 relaxation of a slab in our DFT code (300 atoms): 1,891 s on 60 vCPUs (Intel Xeon).", "r²SCAN+rVV10 single point of a slab in our DFT code (300 atoms): 560 s on 60 vCPUs (Intel Xeon).", "r²SCAN+rVV10 relaxation of a slab in our DFT code (140 atoms): 3,024 s on 16 vCPUs (Intel Xeon).", "r²SCAN+rVV10 single point of a slab in our DFT code (140 atoms): 984 s on 16 vCPUs (Intel Xeon).", "r²SCAN+rVV10 relaxation of a slab in our DFT code (160 atoms): 256 s on 16 vCPUs (Intel Xeon).", "r²SCAN+rVV10 single point of a slab in our DFT code (160 atoms): 257 s on 16 vCPUs (Intel Xeon)."]}